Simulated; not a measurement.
{"series": "Adsorption of the hydrogen halides on Ge(100)-(2×1), with one H on each dimer atom, beyond DFT", "what_changes": "the halogen", "about": "These values are gathered from the members' own records, and the series may have further members that aren't given here. A pair of members is compared in the methods that have both. The methods disagree on it if two put it in opposite orders, each by more than any stated margin, and it's otherwise too close to tell if one is within that margin. Signs are counted likewise. A percentage is null where the mean size is within the margin. Agreement between methods doesn't show that they're right.", "quantities": [{"quantity": "adsorption energy, in eV", "methods_and_checks": ["Plane-wave PAW DFT, with one adsorbate in a periodic slab's cell. A learned potential proposed the poses, r²SCAN+rVV10 relaxed the best, and the other functionals took its lowest structure, which they relaxed again on metals and left as it was elsewhere, so another form may be lower in them. Each value is for the lowest structure found in which the adsorbate stays whole, counted from the clean slab and the free adsorbate, and is negative for binding. A member that reacted in every start, or in effect in its lowest structure, is missing. Reactions weren't searched for and no barrier was calculated, so a member with no remark on a lower product may be only metastable too. Members can also differ in their cell, as each one's coverage shows, and unlike surfaces in their slab's thickness and in how fully they're ended. The methods beyond DFT are single points on r²SCAN+rVV10's structures. The RPA takes the whole slab and PBEsol's orbitals, and rSE adds renormalised single excitations. A CCSD(T)-corrected value is RPA+rSE's on the slab, or failing that r²SCAN+rVV10's, plus CCSD(T)'s difference from it on a capped cluster."], "members": [{"member": "HF", "note": "0.8 per nm²; no bond to the surface; in r²SCAN+rVV10 its class is unchecked against measurements; in RPA+rSE its class is unchecked against measurements", "RPA+rSE": -0.21, "RPA": -0.12, "r²SCAN+rVV10": -0.24, "rev-vdW-DF2": -0.19, "RPBE-D3": -0.17, "HSE06-D3": -0.2, "ωB97M-V": -0.22}, {"member": "HCl", "note": "0.8 per nm²; no bond to the surface; in r²SCAN+rVV10 its class is unchecked against measurements; in RPA+rSE its class is unchecked against measurements", "RPA+rSE": -0.2, "RPA": -0.14, "r²SCAN+rVV10": -0.2, "rev-vdW-DF2": -0.18, "RPBE-D3": -0.19, "HSE06-D3": -0.25, "ωB97M-V": -0.22}], "agreement": {"margin": 0.05, "all methods": {"on_each_member's_sign": {"agree": 2, "disagree": 0}, "on_each_pair's_order": {"agree": 0, "disagree": 0, "too_close_to_tell": 1}}, "RPA against RPA+rSE": {"on_each_member's_sign": {"agree": 2, "disagree": 0}, "on_each_pair's_order": {"agree": 0, "disagree": 0, "too_close_to_tell": 1}, "mean_difference": 0.075, "mean_absolute_difference_as_percent_of_the_mean_size": 36.6, "mean_absolute_difference_in_changes_between_members_as_percent_of_their_mean_size": null}, "r²SCAN+rVV10 against RPA+rSE": {"on_each_member's_sign": {"agree": 2, "disagree": 0}, "on_each_pair's_order": {"agree": 0, "disagree": 0, "too_close_to_tell": 1}, "mean_difference": -0.015, "mean_absolute_difference_as_percent_of_the_mean_size": 7.3, "mean_absolute_difference_in_changes_between_members_as_percent_of_their_mean_size": null}, "rev-vdW-DF2 against RPA+rSE": {"on_each_member's_sign": {"agree": 2, "disagree": 0}, "on_each_pair's_order": {"agree": 0, "disagree": 0, "too_close_to_tell": 1}, "mean_difference": 0.02, "mean_absolute_difference_as_percent_of_the_mean_size": 9.8, "mean_absolute_difference_in_changes_between_members_as_percent_of_their_mean_size": null}, "RPBE-D3 against RPA+rSE": {"on_each_member's_sign": {"agree": 2, "disagree": 0}, "on_each_pair's_order": {"agree": 0, "disagree": 0, "too_close_to_tell": 1}, "mean_difference": 0.025, "mean_absolute_difference_as_percent_of_the_mean_size": 12.2, "mean_absolute_difference_in_changes_between_members_as_percent_of_their_mean_size": null}, "HSE06-D3 against RPA+rSE": {"on_each_member's_sign": {"agree": 2, "disagree": 0}, "on_each_pair's_order": {"agree": 0, "disagree": 0, "too_close_to_tell": 1}, "mean_difference": -0.02, "mean_absolute_difference_as_percent_of_the_mean_size": 14.6, "mean_absolute_difference_in_changes_between_members_as_percent_of_their_mean_size": null}, "ωB97M-V against RPA+rSE": {"on_each_member's_sign": {"agree": 2, "disagree": 0}, "on_each_pair's_order": {"agree": 0, "disagree": 0, "too_close_to_tell": 1}, "mean_difference": -0.015, "mean_absolute_difference_as_percent_of_the_mean_size": 7.3, "mean_absolute_difference_in_changes_between_members_as_percent_of_their_mean_size": null}}}]}